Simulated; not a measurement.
{"material": "Pmmn CrSBr(001) on R-3 CaMgC₂O₆(10-11)", "family": "junctions of semiconductors and insulators", "design": {"substrate": "CaMgC2O6", "film": "CrSBr", "fit": 1}, "method": "One abrupt interface between two stoichiometric slabs in vacuum, at 0 K, with the film strained to the substrate. Indices are on the axes of each space group's standard setting. Each crystal was relaxed beforehand in r²SCAN+rVV10 in VASP. The learned potential PET-MAD ranked its faces and endings, and with D3 chose the arrangement, and but for magnetic metals and some other magnets set the film's thinning and inner displacements and each slab's far face, which DFT holds as they are. r²SCAN+rVV10 in our DFT code (PAW, 480 eV, dipole correction) relaxed up to 6 Å on each side of the interface, and the same atoms of each slab alone, for up to three pairs of endings. The values are those of the pair with the highest work of separation less the cost of its two cuts, which is the potential's less what the bare slabs gain in DFT. Band edges are those of the unstrained bulk crystals in HSE06, plus any spin–orbit shift from r²SCAN in VASP, lined up by the atoms' potentials in each slab's middle, and followed to the interface along any field there.", "check_against_measurements": {"summary": "The valence offsets were compared with published measurements on 103 pairs, whatever face was measured, and the conduction offsets on 40, many of them derived from measured gaps. They were 0.91 and 0.93 eV off (root mean square). Half of the valence offsets were within 0.38 eV, but 19 missed by over 1 eV, and the worst by 3.9 eV. Sorted afterwards, those with a face that is said to be made neutral by a partly filled plane, or with a warning of a field, did no better than predicting no change, and those with a gap of over 6 eV were about 1.2 eV off. The work and the dipole are unchecked. About a fifth of the library was added after this comparison: most of its magnets, ordered alloys and semimetals, every crystal of over 24 atoms, and those with Pr, Nd or a noble gas.", "properties": {"valence offset": {"bar": "missed, with a mean error in a change of 0.92 eV, against a bar of 0.35 and 1.76 for predicting no change", "least_change_taken_as_resolved": "0.95 eV"}, "conduction offset": {"bar": "missed, with a mean error in a change of 0.70 eV, against a bar of 0.35 and 1.42 for predicting no change", "least_change_taken_as_resolved": "0.95 eV"}}}, "known_limit": "Our DFT code often warns that a k-mesh, which is shifted off Γ, lacks the crystal's symmetry. For 107 bulk crystals with that warning, the HSE06 gaps were within 0.1 eV of VASP's. Its effect on the slabs is untested.", "warnings": ["HSE06 can miss a magnet's gap by over 1 eV. It makes those of iron(III)'s and chromium(III)'s oxides too wide, and those of manganese(II)'s compounds too narrow.", "Nothing tests how far the two crystals would react in time, or whether this interface could be grown. Other faces, endings or oxygen contents can give very different values."], "caution": "Some of these results are doubtful; see the notes after them.", "substrate": {"formula": "CaMgC2O6", "space_group": "R-3", "lattice_lengths_A": [4.799, 4.799, 15.788], "face": "(10-11)", "cells_in_the_ending": 2, "outer_planes_before_relaxing": "CaO₂, C₂O₂ at 1.2 Å, Mg₂O₄ at 2.2 Å", "on_the_relaxed_bare_face": "each element's outermost atom lies at a depth of 0.0 Å for O, 0.3 Å for Ca, 0.9 Å for C and 2.0 Å for Mg", "hse06_gap_eV": 7.2, "r2scan_rvv10_gap_without_spin_orbit_coupling_eV": 5.84, "spin_orbit_coupling_included": false, "bare_ionisation_energy_eV": 7.43, "bare_electron_affinity_eV": 0.24}, "film": {"formula": "CrSBr", "space_group": "Pmmn", "lattice_lengths_A": [3.525, 4.746, 7.974], "face": "(001)", "cells_in_the_ending": 1, "outer_planes_before_relaxing": "Br, Cr at 1.8 Å, S at 2.2 Å", "on_the_relaxed_bare_face": "each element's outermost atom lies at a depth of 0.0 Å for Br, 1.8 Å for Cr and 2.1 Å for S", "note": "The lattice lengths are the unstrained crystal's, and the bare levels the strained film's.", "hse06_gap_eV": 1.73, "r2scan_rvv10_gap_without_spin_orbit_coupling_eV": 0.89, "spin_orbit_coupling_included": true, "bare_ionisation_energy_eV": 6.93, "bare_electron_affinity_eV": 5.2}, "fit": "3 cells of CrSBr(001) on 2 of CaMgC₂O₆(10-11), with [010] along [1-210], in 52.2 Å² and 154 atoms; the film is strained by +2.9% and +1.1% in the plane and −2.2% along its normal", "values": {"valence_offset_eV": 0.33, "conduction_offset_eV": -5.13, "work_of_separation_J_per_m2": 0.2, "shortest_distance_across_A": 3.07, "interface_dipole_eV": -0.17, "alignment": "straddling (type I), with the lower conduction edge in CrSBr and the higher valence edge in CrSBr"}, "standard_errors": {}, "definitions": {"valence_offset_eV": "The film's valence edge less the substrate's.", "conduction_offset_eV": "The film's conduction edge less the substrate's.", "work_of_separation_J_per_m2": "The energy to part the interface into two relaxed slabs, with the film still strained.", "shortest_distance_across_A": "The shortest distance between an atom of the substrate and one of the film.", "interface_dipole_eV": "How far joining raises the film's levels against the substrate's, from where a common vacuum level puts them."}, "search": ["the learned potential PET-MAD, with D3's dispersion, relaxed 32 placings, and has a work of separation of 0.20 J/m² for this one", "CaMgC₂O₆(10-11) is made neutral by a partly filled outer plane, and ends, before relaxing and in 2 cells of its face, in CaO₂, C₂O₂ at 1.2 Å, Mg₂O₄ at 2.2 Å", "CrSBr ends, before relaxing and in one cell of its face, in Br, Cr at 1.8 Å, S at 2.2 Å", "the potential has no spin, and was given Al in place of Cr", "in the search, magnetic CrSBr kept its bulk's structure throughout"], "other_endings": [], "bonding": "shortest distance across 3.07 Å (Br–O, the film's atom first); contacts within 1.17 times their covalent radii and 0.7 Å of both atoms' shortest: Br–Ca 1.9 per nm² at 3.17 Å", "magnetism": ["bulk CrSBr is ferromagnetic, with 3.1 µB on Cr and 3.0 µB for each formula unit, which came lowest from 7 collinear starts in VASP's r²SCAN before it was relaxed, though another nearly ties with it; longer and non-collinear orders weren't tried, and the real crystal's may differ", "in our DFT code's spheres, which differ from VASP's, its magnetic atoms nearest the interface have 2.8 µB on Cr, against 2.8 µB on Cr at the bare face; inside the slab they have 2.8 µB on Cr", "CrSBr's spin–orbit shifts are for one arbitrary direction of its spins", "with spins started as in the bulk, the joined cell has 54.0 µB, and its parts 54.0"], "moments_of_the_structures_atoms_bohr_magnetons": [-0.0, 0.0, 0.0, 0.0, -0.0, -0.0, 0.0, -0.0, -0.0, 0.0, -0.0, -0.0, 0.0, -0.0, 0.0, 0.0, 0.0, 0.0, -0.0, 0.0, -0.0, 0.0, -0.0, -0.0, -0.0, 0.0, 0.0, 0.0, -0.0, -0.0, 0.0, -0.0, -0.0, -0.0, -0.0, 0.0, -0.0, -0.0, -0.0, -0.0, -0.0, 0.0, -0.0, -0.0, -0.0, 0.0, -0.0, 0.0, 0.0, -0.0, 0.0, -0.0, 0.0, 0.0, 0.0, 0.0, -0.0, -0.0, 0.0, -0.0, 0.0, -0.0, -0.0, -0.0, 0.0, -0.0, -0.0, -0.0, -0.0, 0.0, -0.0, -0.0, -0.0, -0.0, -0.0, 0.0, -0.0, -0.0, -0.0, 0.0, 0.0, -0.0, -0.0, 0.0, 0.0, -0.0, -0.0, -0.0, -0.0, -0.0, -0.0, -0.0, -0.0, -0.0, -0.0, 0.0, -0.0, 0.0, 0.0, -0.0, -0.01, 2.81, -0.12, -0.12, 2.81, -0.01, -0.01, 2.81, -0.12, -0.12, 2.81, -0.01, -0.01, 2.81, -0.12, -0.13, 2.82, -0.01, -0.01, 2.81, -0.12, -0.12, 2.81, -0.01, -0.01, 2.81, -0.12, -0.12, 2.81, -0.01, -0.01, 2.82, -0.13, -0.12, 2.82, -0.01, -0.01, 2.81, -0.12, -0.12, 2.81, -0.01, -0.01, 2.81, -0.12, -0.12, 2.81, -0.01, -0.01, 2.82, -0.12, -0.12, 2.81, -0.01], "structure": {"cell_A": [[4.799, 0.0, 0.0], [0.0, 10.884, 0.0], [0.0, 0.0, 57.6]], "symbols": "O O Ca C C O O O O Mg Mg O O O O C C O O Ca Ca O O C C O O O O Mg Mg O O O O C C O O Ca Ca O O C C O O O O Mg Mg O O O O C C O O Ca Ca O O C C O O O O Mg Mg O O O O C C O O Ca Ca O O C C O O O O Mg Mg O O O O C C Ca O O Br Cr S S Cr Br Br Cr S S Cr Br Br Cr S S Cr Br Br Cr S S Cr Br Br Cr S S Cr Br Br Cr S S Cr Br Br Cr S S Cr Br Br Cr S S Cr Br Br Cr S S Cr Br", "substrate_atoms": 100, "positions_from_the_learned_potential_A": [[1.51, 3.62, 7.39], [4.6, 6.49, 7.01], [2.39, 5.7, 7.32], [2.29, 2.82, 8.07], [0.13, 7.3, 7.94], [3.52, 2.69, 7.79], [1.38, 7.64, 8.02], [1.74, 2.25, 9.09], [4.09, 7.71, 8.82], [0.09, 3.42, 9.04], [2.43, 8.93, 9.18], [3.45, 4.98, 9.25], [0.89, 10.18, 9.14], [1.3, 5.1, 9.79], [3.6, 10.37, 9.88], [2.53, 5.1, 10.14], [0.08, 10.41, 10.07], [4.25, 2.74, 10.88], [1.9, 8.05, 10.92], [4.8, 6.66, 11.04], [2.42, 1.19, 11.01], [2.88, 5.32, 11.34], [0.5, 10.73, 11.26], [4.78, 2.99, 12.03], [2.4, 8.38, 12.06], [1.26, 2.99, 12.16], [3.68, 8.41, 12.19], [4.03, 3.19, 13.05], [1.63, 8.64, 13.05], [2.4, 4.46, 13.08], [4.8, 9.9, 13.08], [0.77, 5.72, 13.11], [3.17, 0.28, 13.11], [3.52, 5.95, 13.97], [1.12, 0.51, 13.97], [4.8, 5.97, 14.12], [2.4, 0.53, 14.12], [1.89, 3.69, 14.93], [4.29, 9.13, 14.93], [2.4, 7.71, 15.09], [4.8, 2.27, 15.09], [0.51, 6.29, 15.26], [2.91, 0.85, 15.26], [2.4, 4.01, 16.07], [4.8, 9.45, 16.07], [3.68, 4.03, 16.22], [1.28, 9.47, 16.22], [1.63, 4.25, 17.07], [4.03, 9.69, 17.07], [4.8, 5.52, 17.1], [2.4, 0.08, 17.1], [3.17, 6.78, 17.13], [0.77, 1.34, 17.13], [1.12, 7.01, 17.99], [3.52, 1.57, 17.99], [2.4, 7.03, 18.14], [4.8, 1.59, 18.14], [4.29, 4.75, 18.95], [1.89, 10.19, 18.95], [4.8, 8.77, 19.11], [2.4, 3.33, 19.11], [2.91, 7.35, 19.28], [0.51, 1.9, 19.28], [4.8, 5.06, 20.09], [2.4, 10.51, 20.09], [1.28, 5.09, 20.24], [3.68, 10.53, 20.24], [4.03, 5.31, 21.09], [1.63, 10.75, 21.09], [2.4, 6.58, 21.12], [4.8, 1.13, 21.12], [0.77, 7.84, 21.15], [3.17, 2.4, 21.15], [3.54, 8.05, 22.05], [1.12, 2.62, 21.99], [0.02, 8.05, 22.18], [2.39, 2.65, 22.14], [1.92, 5.72, 22.87], [4.27, 0.31, 22.94], [2.37, 9.85, 23.22], [0.02, 4.36, 23.16], [0.56, 8.29, 23.32], [2.89, 2.98, 23.28], [2.32, 5.95, 24.06], [4.68, 0.63, 24.13], [3.57, 5.97, 24.36], [1.16, 0.65, 24.34], [1.43, 6.05, 24.98], [3.85, 0.85, 25.05], [4.74, 7.58, 25.18], [2.31, 2.12, 25.03], [3.08, 8.8, 25.12], [0.61, 3.31, 25.32], [1.32, 8.34, 26.43], [3.33, 3.43, 26.16], [2.54, 8.22, 26.15], [4.58, 3.77, 26.19], [2.4, 5.39, 27.0], [3.34, 7.44, 26.82], [0.12, 4.64, 27.06], [3.24, 0.92, 50.59], [3.24, 2.74, 48.86], [0.84, 2.74, 48.46], [3.24, 0.92, 47.28], [0.84, 0.92, 46.88], [0.84, 2.74, 45.15], [3.24, 0.92, 42.8], [3.24, 2.74, 41.06], [0.84, 2.74, 40.66], [3.24, 0.92, 39.48], [0.84, 0.92, 39.09], [0.84, 2.74, 37.35], [3.24, 0.92, 35.0], [3.24, 2.74, 33.26], [0.84, 2.74, 32.87], [3.24, 0.92, 31.69], [0.84, 0.92, 31.29], [0.84, 2.74, 29.55], [3.24, 4.55, 50.59], [3.24, 6.36, 48.86], [0.84, 6.36, 48.46], [3.24, 4.55, 47.28], [0.84, 4.55, 46.88], [0.84, 6.36, 45.15], [3.24, 4.55, 42.8], [3.24, 6.36, 41.06], [0.84, 6.36, 40.66], [3.24, 4.55, 39.48], [0.84, 4.55, 39.09], [0.84, 6.36, 37.35], [3.24, 4.55, 35.0], [3.24, 6.36, 33.26], [0.84, 6.36, 32.87], [3.24, 4.55, 31.69], [0.84, 4.55, 31.29], [0.84, 6.36, 29.55], [3.24, 8.18, 50.59], [3.24, 9.99, 48.86], [0.84, 9.99, 48.46], [3.24, 8.18, 47.28], [0.84, 8.18, 46.88], [0.84, 9.99, 45.15], [3.24, 8.18, 42.8], [3.24, 9.99, 41.06], [0.84, 9.99, 40.66], [3.24, 8.18, 39.48], [0.84, 8.18, 39.09], [0.84, 9.99, 37.35], [3.24, 8.18, 35.0], [3.24, 9.99, 33.26], [0.84, 9.99, 32.87], [3.24, 8.18, 31.69], [0.84, 8.18, 31.29], [0.84, 9.99, 29.55]], "relaxed_positions_A": [[1.51, 3.62, 7.39], [4.6, 6.49, 7.01], [2.39, 5.7, 7.32], [2.29, 2.82, 8.07], [0.13, 7.3, 7.94], [3.52, 2.69, 7.79], [1.38, 7.64, 8.02], [1.74, 2.25, 9.09], [4.09, 7.71, 8.82], [0.09, 3.42, 9.04], [2.43, 8.93, 9.18], [3.45, 4.98, 9.25], [0.89, 10.18, 9.14], [1.3, 5.1, 9.79], [3.6, 10.37, 9.88], [2.53, 5.1, 10.14], [0.08, 10.41, 10.07], [4.25, 2.74, 10.88], [1.9, 8.05, 10.92], [4.8, 6.66, 11.04], [2.42, 1.19, 11.01], [2.88, 5.32, 11.34], [0.5, 10.73, 11.26], [4.78, 2.99, 12.03], [2.4, 8.38, 12.06], [1.26, 2.99, 12.16], [3.68, 8.41, 12.19], [4.03, 3.19, 13.05], [1.63, 8.64, 13.05], [2.4, 4.46, 13.08], [4.8, 9.9, 13.08], [0.77, 5.72, 13.11], [3.17, 0.28, 13.11], [3.52, 5.95, 13.97], [1.12, 0.51, 13.97], [4.8, 5.97, 14.12], [2.4, 0.53, 14.12], [1.89, 3.69, 14.93], [4.29, 9.13, 14.93], [2.4, 7.71, 15.09], [4.8, 2.27, 15.09], [0.51, 6.29, 15.26], [2.91, 0.85, 15.26], [2.4, 4.01, 16.07], [4.8, 9.45, 16.07], [3.68, 4.03, 16.22], [1.28, 9.47, 16.22], [1.63, 4.25, 17.07], [4.03, 9.69, 17.07], [4.8, 5.52, 17.1], [2.4, 0.08, 17.1], [3.17, 6.78, 17.13], [0.77, 1.34, 17.13], [1.12, 7.01, 17.99], [3.52, 1.57, 17.99], [2.4, 7.03, 18.14], [4.8, 1.59, 18.14], [4.29, 4.75, 18.95], [1.89, 10.19, 18.95], [4.8, 8.77, 19.11], [2.4, 3.33, 19.11], [2.91, 7.35, 19.28], [0.51, 1.9, 19.28], [4.8, 5.06, 20.09], [2.4, 10.51, 20.09], [1.28, 5.09, 20.24], [3.68, 10.53, 20.24], [4.03, 5.31, 21.09], [1.63, 10.75, 21.09], [2.4, 6.58, 21.12], [4.8, 1.13, 21.12], [0.77, 7.84, 21.15], [3.17, 2.4, 21.15], [3.54, 8.05, 22.05], [1.12, 2.62, 22.0], [0.02, 8.05, 22.18], [2.4, 2.65, 22.14], [1.93, 5.72, 22.87], [4.28, 0.31, 22.95], [2.37, 9.85, 23.19], [0.02, 4.37, 23.14], [0.56, 8.29, 23.32], [2.9, 2.99, 23.28], [2.31, 5.95, 24.06], [4.69, 0.62, 24.14], [3.56, 5.96, 24.37], [1.17, 0.64, 24.35], [1.43, 6.08, 24.99], [3.87, 0.86, 25.06], [4.74, 7.59, 25.18], [2.32, 2.12, 25.02], [3.07, 8.79, 25.12], [0.62, 3.31, 25.31], [1.31, 8.35, 26.44], [3.34, 3.42, 26.15], [2.54, 8.22, 26.15], [4.59, 3.76, 26.18], [2.41, 5.38, 26.96], [3.33, 7.44, 26.82], [0.14, 4.62, 27.07], [3.26, 0.92, 50.58], [3.26, 2.74, 48.84], [0.86, 2.74, 48.44], [3.26, 0.92, 47.26], [0.86, 0.92, 46.87], [0.86, 2.74, 45.13], [3.26, 0.92, 42.78], [3.26, 2.74, 41.04], [0.86, 2.74, 40.65], [3.26, 0.92, 39.47], [0.86, 0.92, 39.07], [0.86, 2.74, 37.33], [3.26, 0.92, 34.98], [3.26, 2.73, 33.23], [0.86, 2.73, 32.84], [3.27, 0.92, 31.65], [0.87, 0.91, 31.24], [0.86, 2.73, 29.49], [3.26, 4.55, 50.58], [3.26, 6.37, 48.84], [0.86, 6.37, 48.44], [3.26, 4.55, 47.26], [0.86, 4.55, 46.87], [0.86, 6.37, 45.13], [3.26, 4.55, 42.78], [3.26, 6.37, 41.04], [0.86, 6.37, 40.65], [3.26, 4.55, 39.47], [0.86, 4.55, 39.07], [0.86, 6.37, 37.33], [3.26, 4.55, 34.98], [3.26, 6.37, 33.23], [0.86, 6.37, 32.83], [3.25, 4.55, 31.65], [0.85, 4.54, 31.26], [0.8, 6.38, 29.5], [3.26, 8.18, 50.58], [3.26, 9.99, 48.84], [0.86, 9.99, 48.44], [3.26, 8.18, 47.26], [0.86, 8.18, 46.87], [0.86, 9.99, 45.13], [3.26, 8.18, 42.78], [3.26, 9.99, 41.04], [0.86, 9.99, 40.65], [3.26, 8.18, 39.47], [0.86, 8.18, 39.07], [0.86, 9.99, 37.33], [3.26, 8.18, 34.98], [3.26, 10.0, 33.23], [0.87, 10.0, 32.84], [3.26, 8.18, 31.65], [0.87, 8.21, 31.25], [0.88, 10.0, 29.48]], "largest_force_eV_per_A": 0.187}, "notes_on_the_results": {"warnings": ["CaMgC₂O₆'s bare levels, and so the dipole, are those of its partly filled plane, and may be far from a real surface's. So may the line-up, where the crystals hardly bond.", "Real CrSBr is an antiferromagnet, whose ferromagnetic layers alternate in direction.", "The joined cell has rearranged, moving an atom of O in CaMgC₂O₆ by 2.1 Å, and another search could end elsewhere.", "Alone, the slab of CaMgC₂O₆ has rearranged, moving an atom of O by 2.1 Å, much as in the joined cell. Its bare levels are that slab's, and the work is measured against it."]}, "run_times": ["structure search with the learned potential PET-MAD and D3 (154 atoms): 785 s on 16 vCPUs (AMD EPYC).", "r²SCAN+rVV10 potentials and edges of a bulk crystal in our DFT code, 2 runs (6 to 10 atoms): 6 to 9 s each on 16 vCPUs (AMD EPYC).", "HSE06 band edges of a bulk crystal in our DFT code, 2 runs (6 to 10 atoms): 7 to 20 s each on 16 vCPUs (Intel Xeon).", "r²SCAN+rVV10 relaxation of a slab in our DFT code, 3 runs (54 to 154 atoms): 41 to 1,367 s each on 16 vCPUs (AMD EPYC, Intel Xeon).", "r²SCAN+rVV10 single point of a slab in our DFT code, 3 runs (54 to 154 atoms): 42 to 1,452 s each on 16 vCPUs (AMD EPYC, Intel Xeon)."]}